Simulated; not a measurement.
{"formula": "Sr4IrGe", "space_group": "C2/c", "property": "magnetic ground state among collinear orders", "method": {"name": "r²SCAN", "program": "dft", "known_error": "On metals with no moment on V to Ni or in an f shell in our tests, it told rightly whether a magnet has a net moment or is an antiferromagnet in 4 of 7, gave moments to 7 of 18 that have no magnetic order, and made weak magnets' moments several times too large. Its competing phases and elements may have used any of our builds. Put on one zero, their energies agreed within 0.13 meV per atom in nine of ten, but about one magnetic run in fifty ended in another state."}, "notes": ["The moments are spins alone, and a site's is that within a sphere whose radius is about 0.4 of its atom's shortest bond.", "A label such as Sr1 counts that element's sites, in the structure's order."], "caution": "Some of these results are doubtful; see the notes after them.", "values": {"magnetic_order": "antiferromagnetic", "kind_of_order_is_decided_in_this_method": false, "net_moment_μB_per_formula_unit": 0.0, "site_moments_μB": {"Sr1": [0.02, -0.02], "Sr2": [0.01, -0.01], "Ir": [0.01, -0.01], "Ge": [0.04, -0.04]}, "list_of_orders": [{"order": "spins opposed in half of the Sr1–Sr2 pairs at 3.59 Å, none of the Sr1–Sr1 pairs at 3.88 Å and all at 3.95 Å", "energy_meV_per_magnetic_atom": -13.0}, {"order": "the ground state's order (spins opposed in all of the Ge–Ge pairs at 5.18 Å)", "energy_meV_per_magnetic_atom": -10.3}, {"order": "spins opposed in all of the Sr1–Sr1 pairs at 3.88 Å and all at 3.95 Å", "energy_meV_per_magnetic_atom": -5.8}, {"order": "parallel spins", "energy_meV_per_magnetic_atom": 0}]}, "structure": {"cell": {"a": 9.747, "b": 14.244, "c": 6.842, "beta": 121.89}, "sites": [["Sr", "8f", 0.1203, 0.1724, 0.0835], ["Sr", "8f", 0.2076, 0.4414, 0.2799], ["Ir", "4e", 0, 0.0013, 0.25], ["Ge", "4e", 0, 0.6366, 0.25]], "relaxed_in": "r²SCAN", "starting_structure": "a guess, made by putting other elements into a known structure and scaling its cell"}, "ground_state": {"method": "r²SCAN", "program": "dft", "energy_above_hull_meV_per_atom": 84}, "notes_on_the_results": {"notes": ["Another order may be lowest once the structure distorts, so the kind of order isn't decided.", "By their coarse meshes of k-points, the list's energies can be several meV off.", "Spins are opposed in all of the Ge–Ge pairs at 5.18 Å and in none at 5.32 Å. Each spin is spread over several atoms or lies between them. The spin density's absolute value adds up to 0.72 μB per formula unit, and the moments within atomic spheres, without their signs, to 0.11. The state that counts as parallel spins has a net moment of 0.54 μB per formula unit. DFT often gives a metal weak moments that the real one lacks, so this one's may not be real.", "This is the lowest state found from 17 collinear starts. The list's distances and energies, per Ge, are from rougher runs with fewer k-points, on the structure relaxed from parallel spins. With the full k-points, and relaxed only where that promised a gain, this state lies 15.7 meV per Ge below parallel spins. Relaxing this order promised next to no gain, so its structure is the one to which the parallel start relaxed. Most of the moment lies outside the spheres of the atoms that count as magnetic, so these energies aren't couplings between those atoms' spins. The list leaves out the starts that lost their opposed spins, or that were compared only on other k-points, and some higher states. With the full k-points, the start that is lowest in the list ends 3.5 meV per Ge above this order, before either is relaxed. On the structure relaxed from parallel spins, this order lies 15.7 meV per Ge below them with the full k-points, and 15.8 below them with a finer mesh.", "Its bands and formation energy have no values with spin–orbit coupling, since the run with it ended with other moments than the run without, which may or may not be the coupling's doing.", "The ground state leaves out spin–orbit coupling, which would change its few states at the Fermi level.", "In a separate calculation of its elastic constants, with parallel spins, a strained cell relaxed to 6 meV per atom below this state, so the crystal would distort."]}}